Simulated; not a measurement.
{"formula": "V13Mo2", "space_group": "P-1", "property": "plasma frequency and Fermi velocity", "method": {"name": "r²SCAN", "program": "The DFT code and BoltzTraP2 26.3.1", "known_error": "In our tests on 28 metals, its plasma frequencies missed the measured ones by 13% in the median and were mostly too high, most of all in the magnets Fe and FeSn, at 1.7 and 2.6 times the measured."}, "notes": ["The sums over the Fermi surface are at 300 K, without spin–orbit coupling. The plasma frequency is Drude's, unscreened. All electrons are taken to have one mean free path λ, which isn't calculated. Correlations that make electrons heavier are left out.", "These are the figures of the magnetic order that is given, and can change much with that order.", "The remaining notes are on the crystal's structure and ground state.", "r²SCAN can give a metal moments that are too large, or that the real one lacks, and can choose the wrong order."], "caution": "Some of these results are doubtful; see the notes after them.", "structure": {"cell": {"a": 4.984, "b": 6.786, "c": 6.78, "alpha": 65.67, "beta": 81.35, "gamma": 81.68}, "sites": [["V", "1a", 0, 0, 0], ["V", "2i", 0.0674, 0.7367, 0.3999], ["V", "2i", 0.2025, 0.1993, 0.2003], ["V", "2i", 0.2668, 0.941, 0.5988], ["V", "2i", 0.3262, 0.6673, 0.9963], ["V", "2i", 0.4083, 0.3975, 0.397], ["V", "2i", 0.4723, 0.1347, 0.8016], ["Mo", "2i", 0.1344, 0.4656, 0.7951]], "relaxed_in": "r²SCAN", "starting_structure": "a guess, made by putting other elements into another crystal's structure, and relaxing or resizing it with learned potentials"}, "values": {"plasma_frequency_eV": 3.71, "rms_fermi_velocity_1e5_m_per_s": 2.62, "resistivity_times_mean_free_path_1e-16_ohm_m2": 10.5, "lowest_plasma_frequency_eV": 3.44, "highest_plasma_frequency_eV": 3.97, "resistivity_times_mean_free_path_along_best_axis_1e-16_ohm_m2": 9.45, "resistivity_times_mean_free_path_along_worst_axis_1e-16_ohm_m2": 12.1, "spin_polarisation_of_current_percent": -12}, "ground_state": {"method": "r²SCAN", "program": "dft", "energy_above_hull_meV_per_atom": 5, "magnetic_order": "ferrimagnetic", "kind_of_order_is_decided_in_this_method": false}, "notes_on_the_results": {"notes": ["The plasma frequency is 3.97 eV at 20° from [01−1], 3.70 at 14° from [101] and 3.44 at 24° from the normal to the bc plane, with a root mean square of 3.71.", "The resistivity times λ is 9.45 × 10⁻¹⁶ Ω m² at 22° from the normal to the ac plane, 10.4 at 14° from [101] and 12.1 at 26° from the normal to the bc plane, with a harmonic mean of 10.5.", "The mean plasma frequency is 2.45 eV for the majority spin and 2.78 eV for the minority spin, which add in squares. In these sums the two spins have 0.53 and 0.52 states per eV and atom, with root-mean-square velocities of 2.44 and 2.80 × 10⁵ m/s. With one relaxation time, the current's spin polarisation is 12%, in favour of the minority spin.", "A check of the slopes at some points suggests that the interpolation makes the plasma frequency about 5% too low.", "The remaining notes are on the crystal's structure and ground state.", "The magnetic order is undecided, since the lowest states are too close to rank with confidence."]}, "run_times": {"this_property": ["r²SCAN single point with band energies, 44 runs (15 atoms, 448 k-points, spin-polarised): from 2.0 min (bands at 368 k-points) to 3.7 min (bands at 463 k-points) on 16 vCPUs (Intel Xeon), summing to 2.0 h.", "BoltzTraP2, band interpolation and Boltzmann transport, 3 runs (15 atoms, 27 bands): from 9 s (197 irreducible k-points) to 15 s (1,472 irreducible k-points) on 4 vCPUs (Intel Xeon), summing to 33 s.", "BoltzTraP2, band interpolation and Boltzmann transport, 2 runs (15 atoms, 27 bands): 84 s (3,980 irreducible k-points) and 7.0 min (11,101 irreducible k-points) on 32 vCPUs (AMD EPYC).", "Together these used 37 vCPU-hours."]}}